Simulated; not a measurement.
{"film": "amorphous In–Hf oxide (In:Hf = 5:1)", "defect": "an oxygen vacancy", "series": "Oxygen vacancies in amorphous In–Hf oxide (In:Hf = 5:1), from site to site", "method": "Plane-wave PAW DFT in our DFT code, at the one k-point (¼, ¼, ¼) and at the film's own fixed lattice. r²SCAN found the structures, with the middle of a smooth cutoff at 330 eV in the searches and then at 540 eV. HSE06, DD-PBE0 and HISS are single points at those structures, at 510 eV. DD-PBE0 has 1/ε∞ = 0.243 of exact exchange, by the film's calculated ε∞, and HISS is a double range-separated hybrid. An even number of electrons was relaxed without spin, and then tested for a lower magnetic state in r²SCAN, but in the hybrids only at saddles with a narrow gap. \"HSE06, relaxed\" is no single point, but has each structure converged again in HSE06. At each charge DFT relaxed starting structures about the site, and for a full shell that stayed there a learned potential proposed more. The lowest form at the site was taken, which needn't be the lowest in the cell. Where hops were searched, it then settled, step by step, into any lower minimum that it reaches with its electrons kept, either over less than 0.2 eV or, if that minimum is no hop away, by a way no higher than its lowest hop. Values are for the settled form unless they say otherwise. A vacancy lies at that O site of the perfect film which is left over when all O are matched to those by the least movement, so it can move while trapped electrons stay on some of the same metals. An ionised one often settles at another site, and its main level then includes that move. Annealing, which wasn't done, would let an ionised one find lower sites and the glass close up further about it, and so raise its levels. Where no other start held two electrons, some moved metals or an O by 1 to 3 Å to make room for them, and how fast such a form arises is unknown. A hop moves an O or H by over 1.5 Å to another site, or changes what an H is bonded to. It keeps any trapped electrons at every minimum and saddle on its way, and in r²SCAN has a barrier back of at least 0.15 eV. Its barrier is r²SCAN's highest saddle over the start, with no zero-point energy or correction for images. Where it has several, those within 0.1 eV of that one were tested too, and some lower ones, as where its prefactor is large. Its rate adds the waiting time over any of them that lengthens the wait by a quarter or more in some method. An untested one may still be the slowest. A rate is along that one way, and counts no time in any minimum but the start. A hop's end may fall further. A single hop may be undone, so these aren't the activation energies of diffusion. Climbing-image nudged elastic bands (NEBs) ran towards the likeliest neighbouring minima. A saddle was sought at each hump, and any that converged was relaxed down both sides, until saddles, or NEBs with no hump, joined the two ends, or a few rounds had run. The lowest hops found are given, with each sort of end in turn. Rates are from harmonic transition-state theory with quantum modes and no thermal expansion, times Skodje and Truhlar's tunnelling factor for a parabolic barrier. A prefactor is one saddle's rate divided by exp(−barrier/kT), so it includes the zero-point energy, which the barrier leaves out. Every method's rate has r²SCAN's prefactor, in which any other mode within 15 cm⁻¹ of zero counts as 15. The modes are the whole cell's, at the lower cutoff. Structures and charges are r²SCAN's. A metal counts as bonded to O and to H within 2.65 and 2.45 Å for In and 2.75 and 2.45 Å for Hf. A bond to O is broken or made if it passes that by 0.15 Å on both sides. Coordinates are in Å from the O, the vacant site, the H or the middle of two H.", "film's_making": "The film is modelled by 6 cubic and periodic cells of 155 atoms, with no surface and no hydrogen of their own. They're fully oxidised (In at +3, Hf at +4), so no cation dopes them, and they have no carriers. A learned potential cooled each from a melt, at 30 K/ps from 1,900 to 700 K, at no pressure. Its cations began mixed at random, and cells so small can't show whether they would separate. 5 more of this film's cells were dropped for beginning to crystallise. r²SCAN relaxed the cells to zero pressure, though a cube keeps a shear stress, mostly of 1 to 2 GPa, and aged them: it put a vacancy (neutral, and +2) or a proton at each O, or a hydride beside each metal atom, relaxed, undid that and relaxed again, and kept forms that were over 0.04 eV lower with no O–O or metal–metal bond. A wider search can still find lower ones. A sputtered or ALD film isn't made so, and its structure may differ.", "known_errors": "A random sample of defects was repeated, across some tens of amorphous oxides of In or Sn with various other cations. At the same structures, 55 r²SCAN barriers differed in VASP by 0.04 eV (root mean square; 5% of their mean). Against the RPA at the same structures, 227 barriers differed by 14% of their mean in r²SCAN, 8% in HSE06, 7% in DD-PBE0 and 18% in HISS (root mean squares). On average r²SCAN's were 7% lower, and HISS's 7% higher. The following tests are of the same methods in amorphous In–Ga–Zn oxides, and not in this film. At 34 sites r²SCAN's search was repeated with twice the effort and another seed. Of their 50 lowest barriers, 37 stayed within 0.05 eV. The rest moved by a median of 24%, and three several-fold, mostly as the defect began in another form. At the full cutoff and with opposite finite differences, 12 hops' r²SCAN prefactors moved by 0.08 of a decade (root mean square; 20%), but the harmonic approximation itself wasn't tested. Converged again in cells eight times as large, in r²SCAN at the lower cutoff, 61 barriers moved by 0.10 eV (root mean square; 12% of their mean), and most where the defect rearranges the film widely. Nine more had saddles whose filled level lay over r²SCAN's conduction edge or within 0.3 eV of it, and at least four of those ionised. Even with their electrons kept at the defect, the nine fell by 25% on average (17% in HSE06 at those structures), and two by over 75%. ", "lab_check": "Nothing that this method gives for defects in this film has been checked against measurements. Against six measured amorphous oxides with Sn or Mg, HSE06's gaps were on average 31% too narrow, and HISS's and DD-PBE0's 12 and 15% off (root mean squares). What follows is of the same method in oxides of In, Ga and Zn alone. We found no measured barrier or rate that is known to be this defect's, so these values are unchecked. Models of films' anneals and transistors' drift that were built on like calculations have missed their tests against measurements.", "cell": {"atoms": "In50 Hf10 O95", "side_Å": 12.74, "film's_density_g/cm³": 7.47}, "site": "cell 4, site 113 (In4), an O that was chosen at random, apart from its cell's others", "charges": [{"charge": "+2", "start": {"vacant_O_site_in_the_perfect_film": {"its_metals_(and_how_many_O_each_has)": "In at 2.15 Å (5 O), In at 2.17 Å (6 O), In at 2.20 Å (6 O), In at 2.35 Å (6 O)", "Bader_charge_e": -1.3, "electron's_potential_energy_over_the_mean_at_O_eV": -0.12}}, "search": "13 relaxations at neighbouring places, 20 NEBs and 22 saddles", "hops": [{"hop": "the vacancy moves", "saddles_on_the_way": 4, "film's_change": {"furthest_move": "O by 2.12 Å", "move_over_0.5_Å": "6 O", "bonds_broken": "8 In–O", "bonds_made": "7 In–O"}, "saddle": {"its_unstable_mode_moves_most": "O", "moving_O's_metals": "In at 2.00 Å (5 O), In at 2.03 Å (5 O)", "atoms_within_3.5_Å_of_the_moving_O_xyz": "O 0.00 0.00 0.00; In -1.44 1.38 -0.03; In 0.30 -1.72 -1.03; O 2.32 -1.40 -1.06; O -2.91 -0.44 -0.10; In -2.06 -1.75 1.34; O -0.62 -1.27 2.72; O 2.54 1.84 0.00; O -0.31 3.25 -0.20; O -1.34 -2.97 -0.34; O -2.13 1.51 -2.03; O 1.09 -3.15 0.62; In 1.37 2.82 -1.44; O 0.49 2.29 2.54; O -2.54 1.56 1.74", "imaginary_wavenumber_cm⁻¹": 101}, "end": {"metals_about_the_emptied_site": "In4"}, "end_over_the_start_eV": {"r²SCAN": -0.51, "HSE06": -0.41, "DD-PBE0": -0.42, "HISS": -0.33, "HSE06, relaxed": -0.43}, "barrier_eV": {"r²SCAN": 0.44, "HSE06": 0.45, "DD-PBE0": 0.45, "HISS": 0.51, "HSE06, relaxed": 0.46}, "barrier's_range_across_methods": {"eV": 0.07, "percent_of_their_mean": 15}, "zero-point_change_eV": -0.03, "other_saddles_that_slow_it": [{"over_r²SCAN's_highest_eV": {"r²SCAN": -0.09, "HSE06": -0.07, "DD-PBE0": -0.07, "HISS": -0.05}, "imaginary_wavenumber_cm⁻¹": 75, "zero-point_change_eV": -0.03, "prefactor_THz": {"100 °C": 14.0, "250 °C": 13.0, "400 °C": 13.0}}, {"over_r²SCAN's_highest_eV": {"r²SCAN": -0.17, "HSE06": -0.13, "DD-PBE0": -0.14, "HISS": -0.11}, "imaginary_wavenumber_cm⁻¹": 56, "zero-point_change_eV": -0.03, "prefactor_THz": {"100 °C": 10.0, "250 °C": 9.4, "400 °C": 9.2}}], "rates": {"100 °C": {"prefactor_THz": 39.0, "log10_of_the_rate_per_second": {"r²SCAN": 7.6, "HSE06": 7.3, "DD-PBE0": 7.3, "HISS": 6.5, "HSE06, relaxed": 7.2}, "range_in_decades": 1.1}, "250 °C": {"prefactor_THz": 36.0, "log10_of_the_rate_per_second": {"r²SCAN": 9.2, "HSE06": 8.9, "DD-PBE0": 8.9, "HISS": 8.3, "HSE06, relaxed": 8.9}, "range_in_decades": 0.9}, "400 °C": {"prefactor_THz": 35.0, "log10_of_the_rate_per_second": {"r²SCAN": 10.0, "HSE06": 9.8, "DD-PBE0": 9.8, "HISS": 9.3, "HSE06, relaxed": 9.8}, "range_in_decades": 0.7}}, "notes": ["Its rates count the other saddles given too, while the barrier and the prefactor beside them are those of r²SCAN's highest alone. A height over it is from single points at both saddles, as the search left them, with spin tested only at a narrow gap. Relaxed HSE06 takes HSE06's."]}, {"hop": "the vacancy moves", "saddles_on_the_way": 2, "film's_change": {"furthest_move": "O by 1.96 Å", "move_over_0.5_Å": "5 O and 2 In", "bonds_broken": "6 In–O", "bonds_made": "5 In–O"}, "saddle": {"its_unstable_mode_moves_most": "O", "moving_O's_metals": "In at 2.09 Å (5 O), In at 2.12 Å (5 O), In at 2.39 Å (6 O), In at 2.55 Å (6 O)", "atoms_within_3.5_Å_of_the_moving_O_xyz": "O 0.00 0.00 0.00; In 0.42 0.31 -2.02; In 0.23 0.79 1.96; In -2.17 -0.89 -0.43; In 1.33 -2.06 0.69; O -1.85 -1.25 1.59; O -1.21 -1.10 -2.31; O 0.94 -1.08 2.61; O 1.28 -2.39 -1.38; O 0.87 2.74 1.31; O 1.64 2.20 -1.62", "imaginary_wavenumber_cm⁻¹": 71}, "end": {"metals_about_the_emptied_site": "In4"}, "end_over_the_start_eV": {"r²SCAN": 0.76, "HSE06": 0.81, "DD-PBE0": 0.8, "HISS": 0.87, "HSE06, relaxed": 0.84}, "barrier_eV": {"r²SCAN": 0.98, "HSE06": 0.99, "DD-PBE0": 0.99, "HISS": 1.03, "HSE06, relaxed": 1.01}, "barrier's_range_across_methods": {"eV": 0.06, "percent_of_their_mean": 6}, "zero-point_change_eV": -0.02, "rates": {"100 °C": {"prefactor_THz": 20.0, "log10_of_the_rate_per_second": {"r²SCAN": 0.1, "HSE06": -0.1, "DD-PBE0": -0.1, "HISS": -0.6, "HSE06, relaxed": -0.3}, "range_in_decades": 0.7}, "250 °C": {"prefactor_THz": 21.0, "log10_of_the_rate_per_second": {"r²SCAN": 3.9, "HSE06": 3.8, "DD-PBE0": 3.8, "HISS": 3.4, "HSE06, relaxed": 3.6}, "range_in_decades": 0.5}, "400 °C": {"prefactor_THz": 21.0, "log10_of_the_rate_per_second": {"r²SCAN": 6.0, "HSE06": 5.9, "DD-PBE0": 5.9, "HISS": 5.6, "HSE06, relaxed": 5.8}, "range_in_decades": 0.4}}}, {"hop": "the vacancy moves", "saddles_on_the_way": 2, "film's_change": {"furthest_move": "O by 2.44 Å", "move_over_0.5_Å": "5 O", "bonds_broken": "6 In–O and 1 Hf–O", "bonds_made": "7 In–O"}, "saddle": {"its_unstable_mode_moves_most": "O", "moving_O's_metals": "Hf at 1.90 Å (6 O), In at 1.98 Å (6 O)", "atoms_within_3.5_Å_of_the_moving_O_xyz": "O 0.00 0.00 0.00; Hf 1.46 1.20 0.23; In -1.94 -0.26 0.29; O -0.76 -2.44 0.52; O 2.43 -1.02 0.13; O -1.78 -0.65 -2.01; O 0.33 1.92 2.08; O 2.07 0.92 -1.72; In 1.29 -2.52 1.06; O 0.76 2.99 -0.41; O -2.44 1.82 0.69; In -0.88 0.86 -3.07; In 2.38 -1.16 -2.04; In -0.98 -2.84 -1.54", "imaginary_wavenumber_cm⁻¹": 106}, "end": {"metals_about_the_emptied_site": "In2Hf"}, "end_over_the_start_eV": {"r²SCAN": -0.73, "HSE06": -0.62, "DD-PBE0": -0.63, "HISS": -0.57, "HSE06, relaxed": -0.58}, "barrier_eV": {"r²SCAN": 1.09, "HSE06": 1.08, "DD-PBE0": 1.08, "HISS": 1.11, "HSE06, relaxed": 1.12}, "barrier's_range_across_methods": {"eV": 0.04, "percent_of_their_mean": 4}, "zero-point_change_eV": 0.0, "rates": {"100 °C": {"prefactor_THz": 8.3, "log10_of_the_rate_per_second": {"r²SCAN": -1.8, "HSE06": -1.6, "DD-PBE0": -1.7, "HISS": -2.1, "HSE06, relaxed": -2.2}, "range_in_decades": 0.5}, "250 °C": {"prefactor_THz": 9.3, "log10_of_the_rate_per_second": {"r²SCAN": 2.4, "HSE06": 2.6, "DD-PBE0": 2.5, "HISS": 2.2, "HSE06, relaxed": 2.2}, "range_in_decades": 0.4}, "400 °C": {"prefactor_THz": 9.8, "log10_of_the_rate_per_second": {"r²SCAN": 4.8, "HSE06": 4.9, "DD-PBE0": 4.9, "HISS": 4.7, "HSE06, relaxed": 4.6}, "range_in_decades": 0.3}}}]}, {"charge": "0", "start": {"vacant_O_site_in_the_perfect_film": {"its_metals_(and_how_many_O_each_has)": "In at 2.15 Å (5 O), In at 2.17 Å (6 O), In at 2.20 Å (6 O), In at 2.35 Å (6 O)", "Bader_charge_e": -1.3, "electron's_potential_energy_over_the_mean_at_O_eV": -0.12}, "trapped_electrons": {"of_the_highest_filled_level": "In with 3 O has 24% (and gains 0.79 e), In with 5 O has 8% (and gains 0.22 e)", "closest_of_those_metals": "In–In at 3.10 Å, against 3.37 in the perfect film"}}, "search": "14 relaxations at neighbouring places, 11 NEBs and 18 saddles", "ionising": "It can give electrons to the conduction band. In r²SCAN the lowest such way found has its top 0.23 eV over the start. That is only an upper bound, and has no rate, since the band lies well over its true edge at this k-point.", "hops": "None with a converged saddle and its electrons trapped all the way was found within about 3.5 eV, which doesn't show that there is none.", "notes": ["The search went on past any minimum in which its electrons stayed on the same two metals, or in the same lone pair of a Sn, Sb or Ge, and counted that as its own site."]}], "note_on_the_runs": "A run of rough relaxations has up to four, with the time of all and the steps of the longest.", "run_times": ["rough r²SCAN relaxations of a search, in our DFT code, 8 runs (154 atoms): 88 to 1,068 s each on 4 vCPUs (AMD EPYC, Intel Xeon).", "rough r²SCAN bands, with their saddles and descents, in our DFT code, 31 runs (154 atoms): 214 to 7,099 s each on 4 vCPUs (AMD EPYC, Intel Xeon).", "r²SCAN saddle search and single point, in our DFT code, 5 runs (154 atoms): 315 to 1,278 s each on 8 vCPUs (AMD EPYC, Intel Xeon).", "single points in HSE06, DD-PBE0, HISS, with the search for lower states, in our DFT code, 4 runs (154 atoms): 1,394 to 2,883 s each on 16 vCPUs (AMD EPYC, Intel Xeon).", "HSE06 saddle search and single point, in our DFT code, 3 runs (154 atoms): 2,126 to 3,157 s each on 16 vCPUs (Intel Xeon).", "r²SCAN relaxation and single point, in our DFT code, 3 runs (154 atoms): 289 to 784 s each on 8 vCPUs (AMD EPYC, Intel Xeon).", "HSE06 relaxation and single point, in our DFT code, 2 runs (154 atoms): 826 to 1,588 s each on 16 vCPUs (AMD EPYC, Intel Xeon).", "the whole cell's rough r²SCAN force constants, by finite differences, in our DFT code, 6 runs (154 atoms): 163 to 191 s each on one H100.", "single points in HSE06, DD-PBE0, HISS, with the search for lower states, in our DFT code, 2 runs (154 atoms): 46 to 64 s each on one H100.", "HSE06 relaxation and single point, in our DFT code (154 atoms): 34 s on one H100.", "single points in r²SCAN, HSE06, DD-PBE0, HISS, with the search for lower states, in our DFT code, 3 runs (154 atoms): 48 to 57 s each on one H100."]}